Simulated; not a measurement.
{"formula": "InSe2O5F", "space_group": "C222_1", "property": "phonon spectrum", "method": {"name": "harmonic phonons by finite displacements in r²SCAN", "program": "The DFT code for the forces and phonopy 4.13 for the interpolation, with our own scripts for the force constants and sums", "known_error": "In our tests of r²SCAN on insulators without moments, the highest optical frequency at Γ, without any longitudinal shift, was typically 1.3% from the measured one (91 crystals) and the entropy at 298 K 1.2% (62), with nine in ten within about 6 and 4%, but one soft polar mode was 30% too low."}, "notes": ["The force constants are from frozen waves at 6 distinct wavevectors, on a superlattice that is at least 13 Å across.", "The LO–TO splitting is from Born charges and ε∞ found by perturbation theory with r²SCAN.", "The optical frequencies at Γ are without the shift of the longitudinal modes.", "The sums over the modes are given whether or not the crystal survives to each temperature, and leave out anharmonicity and thermal expansion.", "An instability between the calculated wavevectors could be missed, as could a weak one to a uniform strain.", "The Debye temperature is that of a Debye spectrum with the same mean frequency, and can lie far from the usual one, which rests on the sound waves.", "The dispersion's lines are in the reciprocal axes of the conventional cell, and run from Γ up to the wave that doubles the primitive cell. A point with * is interpolated, which is least sure for the lowest branches, and can make a real mode imaginary. At ζ = 0 the longitudinal modes have their shift for that direction. Only the lowest and the highest modes are listed, and … stands for the rest.", "Wavevectors q are in the reciprocal axes of the conventional cell. After ≡ comes the shortest equivalent one.", "The remaining notes are on the crystal's structure and ground state.", "The gap in r²SCAN is typically 20 to 30% too narrow, by our tests."], "structure": {"cell": {"a": 7.195, "b": 11.525, "c": 12.822}, "sites": [["In", "8c", 0.1434, 0.1046, 0.3779], ["Se", "8c", 0.0697, 0.2541, 0.6042], ["Se", "8c", 0.2047, 0.4665, 0.3496], ["O", "8c", 0.0169, 0.228, 0.4786], ["O", "8c", 0.0684, 0.0248, 0.8781], ["O", "8c", 0.1285, 0.4044, 0.5795], ["O", "8c", 0.1412, 0.2719, 0.8428], ["O", "8c", 0.1942, 0.4973, 0.2227], ["F", "4a", 0.7481, 0, 0], ["F", "4b", 0, 0.1816, 0.25]], "relaxed_in": "r²SCAN", "starting_structure": "a guess, made by putting other elements into another crystal's structure, and relaxing or resizing it with learned potentials"}, "values": {"has_imaginary_modes": false, "highest_frequency_cm-1": 906, "optical_frequencies_at_gamma_cm-1": [35, 46, 60, 61, 70, 76, 76, 79, 79, 82, 85, 86, 90, 91, 93, 98, 106, 112, 113, 119, 120, 123, 124, 127, 131, 148, 156, 157, 158, 160, 167, 168, 170, 184, 185, 192, 193, 209, 210, 227, 233, 249, 255, 256, 260, 261, 265, 266, 267, 271, 273, 274, 282, 286, 292, 294, 302, 304, 310, 312, 318, 342, 353, 366, 367, 380, 383, 395, 401, 403, 404, 411, 415, 416, 427, 429, 432, 433, 434, 457, 459, 475, 481, 483, 492, 567, 570, 572, 579, 746, 757, 774, 783, 800, 831, 837, 847, 856, 860, 860, 866, 877, 882, 886, 899], "highest_longitudinal_frequency_at_gamma_cm-1": 906, "frequencies_at_zone_boundary_cm-1": {"q = (0, 0, 1/2)": [25, 25, 28, 28, 53, 53, 60, 60, 77, 77, 80, 80, 84, 84, 87, 87, 92, 92, 106, 106, 111, 111, 112, 112, 128, 128, 138, 138, 150, 150, 160, 160, 163, 163, 169, 169, 187, 187, 199, 199, 210, 210, 232, 232, 247, 247, 256, 256, 262, 262, 270, 270, 272, 272, 282, 282, 294, 294, 298, 298, 307, 307, 314, 314, 348, 348, 367, 367, 381, 381, 398, 398, 403, 403, 415, 415, 419, 419, 430, 430, 449, 449, 459, 459, 476, 476, 489, 489, 569, 569, 580, 580, 749, 749, 788, 788, 836, 836, 843, 843, 858, 858, 863, 863, 883, 883, 901, 901], "q = (1, 0, 0) ≡ (0, 1, 0)": [42, 45, 58, 58, 64, 67, 72, 78, 78, 80, 80, 80, 84, 84, 92, 94, 98, 101, 103, 104, 107, 111, 115, 123, 126, 126, 132, 133, 142, 147, 148, 155, 156, 161, 168, 169, 178, 188, 195, 200, 208, 211, 217, 225, 233, 247, 248, 252, 259, 266, 267, 267, 272, 276, 283, 288, 288, 296, 297, 299, 301, 315, 319, 324, 342, 348, 374, 374, 387, 392, 394, 397, 409, 409, 412, 417, 422, 424, 433, 435, 441, 446, 456, 468, 471, 480, 490, 503, 603, 611, 626, 630, 747, 757, 782, 787, 794, 811, 816, 849, 856, 859, 863, 869, 874, 882, 887, 897], "q = (1, 0, 1/2) ≡ (0, 1, 1/2)": [43, 43, 50, 50, 74, 74, 79, 79, 80, 80, 83, 83, 86, 86, 94, 94, 95, 95, 104, 104, 107, 107, 120, 120, 124, 124, 132, 132, 142, 142, 154, 154, 157, 157, 170, 170, 185, 185, 194, 194, 210, 210, 222, 222, 241, 241, 249, 249, 264, 264, 268, 268, 270, 270, 281, 281, 294, 294, 302, 302, 312, 312, 317, 317, 346, 346, 373, 373, 390, 390, 396, 396, 410, 410, 412, 412, 426, 426, 436, 436, 440, 440, 462, 462, 475, 475, 498, 498, 610, 610, 625, 625, 752, 752, 785, 785, 798, 798, 837, 837, 855, 855, 870, 870, 877, 877, 893, 893], "q = (1/2, 1/2, 0)": [45, 48, 52, 56, 56, 58, 70, 71, 76, 77, 79, 80, 82, 85, 87, 89, 96, 97, 102, 107, 108, 112, 117, 119, 120, 127, 134, 136, 149, 151, 154, 157, 157, 168, 171, 174, 187, 192, 196, 196, 218, 223, 224, 229, 235, 237, 241, 242, 250, 254, 270, 276, 277, 279, 280, 282, 287, 290, 295, 302, 308, 316, 323, 324, 346, 354, 367, 372, 388, 389, 397, 402, 407, 409, 411, 413, 424, 426, 429, 432, 442, 446, 451, 453, 478, 483, 485, 491, 567, 572, 613, 631, 756, 769, 782, 785, 788, 794, 833, 853, 857, 864, 867, 872, 878, 882, 895, 904], "q = (1/2, 1/2, 1/2)": [51, 51, 52, 52, 66, 66, 68, 68, 73, 73, 80, 80, 82, 82, 90, 90, 96, 96, 102, 102, 112, 112, 117, 117, 121, 121, 138, 138, 149, 149, 156, 156, 162, 162, 173, 173, 192, 192, 193, 193, 219, 219, 227, 227, 237, 237, 243, 243, 255, 255, 266, 266, 275, 275, 285, 285, 293, 293, 298, 298, 314, 314, 321, 321, 350, 350, 370, 370, 389, 389, 399, 399, 408, 408, 411, 411, 425, 425, 431, 431, 444, 444, 451, 451, 480, 480, 490, 490, 569, 569, 621, 621, 765, 765, 778, 778, 793, 793, 844, 844, 861, 861, 869, 869, 880, 880, 901, 901]}, "dispersion_cm-1": {"(ζ, 0, 0)": {"ζ = 0": [0, 0, 0, 35, 46, 60, 61, 70, 76, 77, 79, 80, 82, 86, 90, 91, 93, "…", 877, 882, 886, 890, 906], "ζ = 1/2*": [42, 47, 52, 58, 64, 64, 67, 70, 74, 76, 78, 79, 81, 85, 87, "…", 875, 876, 885, 894, 905], "ζ = 1": [42, 45, 58, 58, 64, 67, 72, 78, 78, 80, 80, 80, 84, 84, 93, "…", 869, 874, 882, 887, 897]}, "(0, ζ, 0)": {"ζ = 0": [0, 0, 0, 35, 46, 60, 65, 70, 76, 76, 79, 79, 82, 85, 86, 90, 91, "…", 866, 877, 883, 886, 899], "ζ = 1/2*": [27, 34, 46, 50, 56, 61, 68, 72, 76, 77, 78, 81, 85, 86, 92, "…", 870, 877, 886, 890, 893], "ζ = 1": [42, 45, 58, 58, 64, 67, 72, 78, 78, 80, 80, 80, 84, 84, 93, "…", 869, 874, 882, 887, 897]}, "(0, 0, ζ)": {"ζ = 0": [0, 0, 0, 35, 46, 60, 61, 71, 76, 76, 79, 79, 82, 85, 86, 90, 91, "…", 866, 882, 886, 899, 903], "ζ = 1/4*": [13, 14, 28, 33, 41, 59, 60, 71, 73, 76, 78, 81, 82, 85, 88, "…", 865, 882, 885, 900, 902], "ζ = 1/2": [25, 25, 28, 28, 53, 53, 60, 60, 77, 77, 79, 79, 84, 84, 87, 87, 92, 92, 106, 106, 111, 111, 112, 112, 128, 128, 138, 138, 150, 150, "…", 843, 843, 858, 858, 863, 863, 883, 883, 901, 901]}}, "density_of_states": {"bin_width_cm-1": 50, "percent_of_modes": [2, 14, 11, 9, 7, 11, 6, 6, 10, 5, 0, 2, 2, 0, 0, 5, 2, 7, 1]}, "mean_frequency_cm-1": 341, "mean_frequency_by_element_cm-1": {"In": 168, "Se": 251, "O": 426, "F": 269}, "debye_temperature_of_the_mean_frequency_K": 655, "widest_gap_cm-1": 101, "branch_groups": [{"branches": 88, "range_cm-1": [0, 504], "kinetic_energy_percent": {"O": 49, "Se": 24, "In": 14, "F": 14}}, {"branches": 4, "range_cm-1": [566, 645], "kinetic_energy_percent": {"O": 89}}, {"branches": 16, "range_cm-1": [746, 906], "kinetic_energy_percent": {"O": 86, "Se": 14}}], "zero_point_energy_meV_per_atom": 63.5, "vibrational_free_energy_meV_per_atom": {"50 K": 63, "100 K": 60, "200 K": 48, "298 K": 28, "600 K": -71, "1000 K": -257}, "vibrational_entropy_J_per_K_mol_atoms": {"50 K": 2.5, "100 K": 7.4, "200 K": 16.3, "298 K": 23.4, "600 K": 38.4, "1000 K": 50.5}, "isochoric_heat_capacity_J_per_K_mol_atoms": {"50 K": 4.6, "100 K": 9.7, "200 K": 16.1, "298 K": 19.4, "600 K": 23.1, "1000 K": 24.2}, "isochoric_specific_heat_at_298_K_J_per_g_K": 0.469, "mean_on_site_force_constant_N_per_m": {"In": 275, "Se": 522, "O": 236, "F": 101}, "rms_displacement_along_one_axis_at_298_K_Å": {"In": 0.094, "Se": 0.099, "O": 0.128, "F": 0.13}, "rms_displacement_along_one_axis_at_0_K_Å": {"In": 0.037, "Se": 0.041, "O": 0.066, "F": 0.068}, "rms_displacement_by_axis_at_298_K_Å": {"In": {"a": 0.101, "b": 0.095, "c": 0.084}, "Se": {"a": 0.098, "b": 0.102, "c": 0.098}, "O": {"a": 0.136, "b": 0.126, "c": 0.121}, "F": {"a": 0.135, "b": 0.139, "c": 0.115}}}, "ground_state": {"method": "r²SCAN", "program": "dft", "energy_above_hull_meV_per_atom": 0, "magnetic_order": "none"}, "notes_on_the_results": {"notes": ["The zone's boundary is listed only where a wave doubles the cell. The softest mode there has 40% of its kinetic energy on Se, 32% on In and 22% on O, and moves the atoms mostly along b. F moves furthest."]}, "run_times": {"this_property": ["r²SCAN single point (36 atoms, 24 k-points): 73 s on 4 vCPUs (Intel Xeon).", "r²SCAN single point, 246 runs: from 7 s (36 atoms, 24 k-points) to 70 s (72 atoms, 12 k-points) on 16 vCPUs, summing to 88 min.", "r²SCAN DFPT permittivity and Born charges with their ground state (36 atoms, 16 k-points, further k-points of its own for the field's response): 16 s on 16 vCPUs (AMD EPYC).", "phonopy, phonon spectrum and thermal properties from given force constants (36 atoms): 7 s on 4 vCPUs (AMD EPYC).", "phonopy, phonon density of states from given force constants (36 atoms): 3 s on 4 vCPUs (AMD EPYC).", "phonopy, phonon dispersion from given force constants (36 atoms): 2 s on 4 vCPUs (AMD EPYC).", "Together these used 24 vCPU-hours."]}}